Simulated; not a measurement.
{"series": "Adsorption of compounds of Hf on Si(111), with one H on each top Si atom", "what_changes": "the ligands", "about": "These values are gathered from the members' own records, and the series may have further members that aren't given here. A pair of members is compared in the methods that have both. The methods disagree on it if two put it in opposite orders, each by more than any stated margin, and it's otherwise too close to tell if one is within that margin. Signs are counted likewise. A percentage is null where the mean size is within the margin. Agreement between methods doesn't show that they're right.", "quantities": [{"quantity": "adsorption energy, in eV", "methods_and_checks": ["Plane-wave PAW DFT, with one adsorbate in a periodic slab's cell. A learned potential proposed the poses, r²SCAN+rVV10 relaxed the best, and the other functionals took its lowest structure, which they relaxed again on metals and left as it was elsewhere, so another form may be lower in them. Each value is for the lowest structure found in which the adsorbate stays whole, counted from the clean slab and the free adsorbate, and is negative for binding. A member that reacted in every start, or in effect in its lowest structure, is missing. Reactions weren't searched for and no barrier was calculated, so a member with no remark on a lower product may be only metastable too. Members can also differ in their cell, as each one's coverage shows, and unlike surfaces in their slab's thickness and in how fully they're ended."], "members": [{"member": "HfCl4", "note": "0.9 per nm²; Hf partly bonded to the surface's H at 2.59 Å; its class is unchecked against measurements", "r²SCAN+rVV10": -0.35, "rev-vdW-DF2": -0.35, "RPBE-D3": -0.38, "HSE06-D3": -0.57, "ωB97M-V": -0.44}, {"member": "HfI4", "note": "0.9 per nm²; no bond to the surface; its class is unchecked against measurements", "r²SCAN+rVV10": -0.41, "rev-vdW-DF2": -0.43, "RPBE-D3": -0.48, "HSE06-D3": -0.75, "ωB97M-V": -0.55}, {"member": "HfCp(NMe2)3", "note": "0.9 per nm²; no bond to the surface; its class is unchecked against measurements", "r²SCAN+rVV10": -0.56, "rev-vdW-DF2": -0.56, "RPBE-D3": -0.57, "HSE06-D3": -0.73, "ωB97M-V": -0.7}, {"member": "Hf(NEtMe)4", "note": "0.7 per nm²; no bond to the surface; its class is unchecked against measurements", "r²SCAN+rVV10": -0.62, "rev-vdW-DF2": -0.63, "RPBE-D3": -0.64, "HSE06-D3": -0.81, "ωB97M-V": -0.79}], "agreement": {"margin": 0.05, "all methods": {"on_each_member's_sign": {"agree": 4, "disagree": 0}, "on_each_pair's_order": {"agree": 5, "disagree": 0, "too_close_to_tell": 1}}, "rev-vdW-DF2 against r²SCAN+rVV10": {"on_each_member's_sign": {"agree": 4, "disagree": 0}, "on_each_pair's_order": {"agree": 6, "disagree": 0}, "mean_difference": -0.0075, "mean_absolute_difference_as_percent_of_the_mean_size": 1.5, "mean_absolute_difference_in_changes_between_members_as_percent_of_their_mean_size": 7.3}, "RPBE-D3 against r²SCAN+rVV10": {"on_each_member's_sign": {"agree": 4, "disagree": 0}, "on_each_pair's_order": {"agree": 6, "disagree": 0}, "mean_difference": -0.0325, "mean_absolute_difference_as_percent_of_the_mean_size": 6.7, "mean_absolute_difference_in_changes_between_members_as_percent_of_their_mean_size": 19.8}, "HSE06-D3 against r²SCAN+rVV10": {"on_each_member's_sign": {"agree": 4, "disagree": 0}, "on_each_pair's_order": {"agree": 5, "disagree": 0, "too_close_to_tell": 1}, "mean_difference": -0.23, "mean_absolute_difference_as_percent_of_the_mean_size": 47.4, "mean_absolute_difference_in_changes_between_members_as_percent_of_their_mean_size": 56.3}, "ωB97M-V against r²SCAN+rVV10": {"on_each_member's_sign": {"agree": 4, "disagree": 0}, "on_each_pair's_order": {"agree": 6, "disagree": 0}, "mean_difference": -0.135, "mean_absolute_difference_as_percent_of_the_mean_size": 27.8, "mean_absolute_difference_in_changes_between_members_as_percent_of_their_mean_size": 25.0}}}]}